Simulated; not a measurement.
{"formula": "CaYCo4P4", "space_group": "P4/mmm", "property": "plasma frequency and Fermi velocity", "method": {"name": "r²SCAN", "program": "The DFT code and BoltzTraP2 26.3.1", "known_error": "In our tests on 28 metals, its plasma frequencies missed the measured ones by 13% in the median and were mostly too high, most of all in the magnets Fe and FeSn, at 1.7 and 2.6 times the measured."}, "notes": ["BoltzTraP2 interpolated the bands from 936 irreducible k-points. The sums over the Fermi surface are at 300 K, without spin–orbit coupling. The plasma frequency is Drude's, unscreened. All electrons are taken to have one mean free path λ, which isn't calculated. Correlations that make electrons heavier are left out.", "These are the figures of the magnetic order that is given, and can change much with that order.", "The remaining notes are on the crystal's structure and ground state.", "r²SCAN can give a metal moments that are too large, or that the real one lacks, and can choose the wrong order."], "values": {"plasma_frequency_eV": 3.97, "rms_fermi_velocity_1e5_m_per_s": 4.7, "resistivity_times_mean_free_path_1e-16_ohm_m2": 15.4, "lowest_plasma_frequency_eV": 3.78, "highest_plasma_frequency_eV": 4.33, "resistivity_times_mean_free_path_along_best_axis_1e-16_ohm_m2": 12.9, "resistivity_times_mean_free_path_along_worst_axis_1e-16_ohm_m2": 17.0, "spin_polarisation_of_current_percent": 25}, "structure": {"cell": {"a": 3.84, "c": 9.391}, "sites": [["Ca", "1a", 0, 0, 0], ["Y", "1d", 0.5, 0.5, 0.5], ["Co", "4i", 0, 0.5, 0.2524], ["P", "2g", 0, 0, 0.3698], ["P", "2h", 0.5, 0.5, 0.1315]], "relaxed_in": "r²SCAN", "starting_structure": "a guess, made by putting other elements into another crystal's structure, and relaxing or resizing it with learned potentials"}, "ground_state": {"method": "r²SCAN", "program": "dft", "energy_above_hull_meV_per_atom": 0, "magnetic_order": "ferromagnetic"}, "notes_on_the_results": {"notes": ["The plasma frequency is 3.78 eV in the ab plane and 4.33 along c, with a root mean square of 3.97.", "The resistivity times λ is 17.0 × 10⁻¹⁶ Ω m² in the ab plane and 12.9 along c, with a harmonic mean of 15.4.", "The mean plasma frequency is 3.14 eV for the majority spin and 2.44 eV for the minority spin, which add in squares. In these sums the two spins have 0.20 and 0.17 states per eV and atom, with root-mean-square velocities of 5.05 and 4.25 × 10⁵ m/s. With one relaxation time, the current's spin polarisation is 25%, in favour of the majority spin."]}, "run_times": {"this_property": ["r²SCAN single point with band energies, 8 runs (10 atoms, 648 k-points, spin-polarised): from 14 s (bands at 72 k-points) to 27 s (bands at 320 k-points) on 16 vCPUs (AMD EPYC), summing to 2.8 min.", "BoltzTraP2, band interpolation and Boltzmann transport, 4 runs (10 atoms, 11 bands): from 6 s (72 irreducible k-points) to 21 s (936 irreducible k-points) on 4 vCPUs (Intel Xeon), summing to 44 s.", "Together these used 47 vCPU-minutes."]}}